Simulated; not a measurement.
{"property": "nucleation of a metal on a surface: a small cluster", "metal": "Ir", "atoms": 2, "substrate": "β-Si₃N₄(0001) with 6.0 Si–H and 6.0 NH per nm²", "series": ["Ir clusters on β-Si₃N₄(0001) with 6.0 Si–H and 6.0 NH per nm², by the number of atoms", "Clusters of 2 atoms on β-Si₃N₄(0001) with 6.0 Si–H and 6.0 NH per nm², by the metal", "Clusters of 2 Ir atoms, by the substrate"], "slab": "The slab was cut from the bulk crystal, with five atomic planes. Its lowest layers are held at the bulk's places, and their cut bonds are capped with H. Its top was annealed with the learned potential PET-MAD-S 1.6, and r²SCAN+rVV10 then chose among several forms. Its cell has 141 atoms. The crystal's own narrow channels run straight through the slab, to its held back.", "method": "Plane-wave PAW DFT, with a dipole correction, a 2×2 k-mesh and 0.03 eV of Gaussian smearing, from which the energies are extrapolated to none. r²SCAN+rVV10 (cutoff 570 eV) chose the structures. PBEsol (510 eV) and rev-vdW-DF2 (510 eV) relaxed those again wherever they give a value, with no wider search. All are on r²SCAN+rVV10's lattice. HSE06+D3(BJ) (510 eV) gives single points on r²SCAN+rVV10's structures. In the DFT code each final energy had a search for lower electronic states with collinear spins, which doesn't try every magnetic order. There is no spin–orbit, zero-point or thermal term, and no vibrations were calculated. The free atom is in each method's lowest state, which needn't be the real atom's.", "search": "The learned potentials PET-MAD-S v1.6.0 and PET-OMat-S v1.0.0 (with D3) and a third one relaxed 430 random, grown and altered starts, and any that split or came within 4.3 Å of its periodic image was dropped. r²SCAN+rVV10 at 450 eV on a 1×1 k-mesh shifted off Γ began to relax 8 of their low structures, and went on with 1, of which 1 had the full settings. A potential also chose some of the relaxations' steps, but every structure here ends on DFT's own forces (at most 0.06 eV/Å, or 0.08 in the other relaxed methods).", "definitions": "On the learned potentials most of this metal's clusters break bonds of this surface, so flat and heaped ones aren't compared. The energies are of the lowest structure that was met by relaxing clusters onto the surface, and include any reaction, so the binding against free atoms is only a lower bound. A positive binding is a gain.", "known_errors": "This method missed our own marks against measurements. In r²SCAN+rVV10, dimers' binding on metals had a median error of 47% (0.09 eV; always guessing the measured median gives 34%), too strong in 6 of 14, with the right sign in 10 of 11 changes over 0.1 eV. Lone atoms' binding, nearly all on metals, had a median error of 26% (0.53 eV; always guessing the measured median gives 15%), too strong in 21 of 26, with the right sign in 48 of 62 changes over 0.1 eV. Whether the flat cluster of six is the lower gave the observed wetting in 50 of 59 pairs, and wrongly said 'wets' in 9 and 'does not wet' in 0, while guessing that metals alone are wetted gets 50. No nitride, silica or passivated face was among these. A search of twice the effort from another seed, on 5 random pairs of this sort, ended over 0.1 eV lower for 3 of 10 structures and as much higher for 1 (by at most 0.6 eV, or 4% of that one's binding against free atoms).", "doubts": ["Some of these results are doubtful; see the notes after them."], "energies_eV": {"energy per atom over the bulk metal": {"r²SCAN+rVV10": 2.49, "PBEsol": 2.45, "rev-vdW-DF2": 2.42}, "binding per atom, against free atoms": {"r²SCAN+rVV10": 5.09, "PBEsol": 5.93, "rev-vdW-DF2": 5.29, "HSE06+D3(BJ)": 4.87}}, "structures_in_r²SCAN+rVV10": {"surface_cell_ang": [[13.16, 0.0], [-6.58, 11.4]], "lowest": {"shape": "a line", "distances_between_neighbours_ang": [2.44], "each_atom's_nearest_in_the_slab_ang": ["H 1.60, Si 2.22, N 2.23", "H 1.59, Si 2.27, N 2.29"], "heights_over_the_clean_slab's_highest_atom_but_H_ang": [1.32, 1.45], "slab_bonds_parted": {"H–Si": 2}, "largest_move_of_a_slab_atom_but_H_ang": 0.21, "bader_charge_e": -1.0, "atoms'_Hirshfeld_moments_muB": [0.1, 0.0], "moment_of_the_cell_muB": 0.0, "highest_filled_and_lowest_empty_level_on_the_mesh_from_the_vacuum_eV": [-4.84, -3.75], "binding_within_the_cluster_lifted_off_and_frozen_eV": 3.68, "binding_of_that_frozen_cluster_to_the_slab_eV": 6.49, "distance_to_its_periodic_image_ang": 10.9, "atoms_from_its_middle_ang": ["Ir -0.91 -0.81 -0.07", "Ir 0.91 0.81 0.07"], "nearest_slab_atoms_ang": ["H 0.39 1.76 1.22", "H 0.12 -1.01 1.14", "Si 0.42 -1.89 -1.47", "N -2.62 -0.91 -1.49", "Si 0.79 2.49 -1.45", "N 1.64 -0.61 -1.57", "H -3.22 -1.54 -0.95", "H 2.51 -0.85 -1.10", "H -2.89 1.47 -0.36", "N -0.45 -1.91 -3.00", "N -0.88 2.91 -1.61", "H -1.37 2.96 -0.73", "Si -3.37 0.71 -1.53", "N 1.25 1.80 -3.01", "Si 2.02 0.27 -3.01", "Si -2.16 -1.79 -2.98", "H 3.82 2.31 -0.77"]}}, "states_in_HSE06+D3(BJ)": {"lowest": {"moment_of_the_cell_muB": 0.0, "highest_filled_and_lowest_empty_level_on_the_mesh_from_the_vacuum_eV": [-5.35, -3.34]}, "clean slab": {"band_edges_from_the_vacuum_on_a_3x3_mesh_through_Gamma_eV": [-5.73, -0.74]}}, "lone_adatom": {"in_r²SCAN+rVV10": {"each_atom's_nearest_in_the_slab_ang": ["H 1.58, Si 2.21, N 2.29"], "heights_over_the_clean_slab's_highest_atom_but_H_ang": [1.46], "slab_bonds_parted": {"H–Si": 1}, "largest_move_of_a_slab_atom_but_H_ang": 0.11, "bader_charge_e": -0.54, "atoms'_Hirshfeld_moments_muB": [0.9], "moment_of_the_cell_muB": 1.0, "highest_filled_and_lowest_empty_level_on_the_mesh_from_the_vacuum_eV": [-5.08, -3.77]}}, "free_atom's_unpaired_electrons": {"r²SCAN+rVV10": 3.0, "PBEsol": 3.0, "rev-vdW-DF2": 3.0, "HSE06+D3(BJ)": 3.0}, "bulk_metal_cohesive_energy_eV": {"r²SCAN+rVV10": 7.58, "PBEsol": 8.38, "rev-vdW-DF2": 7.71}, "clean_slab_in_r²SCAN+rVV10": {"band_edges_from_the_vacuum_on_a_3x3_mesh_through_Gamma_eV": [-5.17, -0.59]}, "notes_on_the_results": {"doubts": ["Where a surface reacts, a wider search often finds a lower lone adatom, and this one has had none. So no binding of a lone adatom, or against one, is given.", "On the learned potentials, bonds of the slab parted under 100% of the clusters of four that were let down on it. Such structures are many, so a lower one may well have been missed, for the lone adatom too."]}, "run_times": ["relaxations with a learned potential, and not DFT, 3 runs (142 to 143 atoms): 9 to 21 s each on one shared H100.", "search for a cluster's structures on the learned potential PET-MAD-S v1.6.0, 2 runs (142 to 143 atoms): 1,173 to 2,256 s each on 8 vCPUs (AMD EPYC).", "search for a cluster's structures on the learned potential PET-OMat-S v1.0.0, 2 runs (142 to 143 atoms): 391 to 881 s each on 8 vCPUs (Intel Xeon).", "r²SCAN+rVV10 points of a first look at a cluster, in the DFT code, 10 runs (142 to 143 atoms): 192 to 390 s each on 8 vCPUs (AMD EPYC 9755, Intel Xeon).", "r²SCAN+rVV10 points of a first look at a cluster (first steps chosen on PET-MAD-S v1.6.0, corrected to them), in the DFT code, 2 runs (142 to 143 atoms): 375 to 442 s each on 8 vCPUs (AMD EPYC 9755).", "r²SCAN+rVV10 points of a first look at a cluster (first steps chosen on PET-OMat-S v1.0.0, corrected to them), in the DFT code, 4 runs (142 to 143 atoms): 358 to 568 s each on 8 vCPUs (AMD EPYC 9755).", "r²SCAN+rVV10 points that relax a cluster, in the DFT code, 2 runs (142 to 143 atoms): 116 to 136 s each on 8 vCPUs (AMD EPYC 9755).", "r²SCAN+rVV10 points that relax a cluster, with the search for lower states, in the DFT code, 2 runs (142 to 143 atoms): 883 to 1,505 s each on 16 vCPUs (AMD EPYC, AMD EPYC 9755).", "PBEsol points that relax a cluster, with the search for lower states, in the DFT code, 2 runs (142 to 143 atoms): 298 to 452 s each on 16 vCPUs (AMD EPYC, Intel Xeon).", "rev-vdW-DF2 points that relax a cluster, with the search for lower states, in the DFT code, 2 runs (142 to 143 atoms): 208 to 409 s each on 16 vCPUs (AMD EPYC, AMD EPYC 9755).", "HSE06+D3(BJ) single point of a cluster on its slab, with the search for lower states, in the DFT code, 2 runs (142 to 143 atoms): 2,671 to 4,236 s each on 32 vCPUs (AMD EPYC 9755, Intel Xeon).", "r²SCAN+rVV10 single points of a cluster lifted off its slab, with the search for lower states, in the DFT code (2 atoms): 695 s on 8 vCPUs (AMD EPYC 9755).", "r²SCAN+rVV10 relaxation of a clean slab (141 atoms): 201 s on 16 vCPUs (Intel Xeon).", "test of whether clusters break a slab's bonds, on the learned potential PET-MAD-S v1.6.0 (145 atoms): 370 s on 4 vCPUs (Intel Xeon).", "test of whether clusters break a slab's bonds, on the learned potential PET-OMat-S v1.0.0 (145 atoms): 317 s on 4 vCPUs (Intel Xeon).", "drawing of a cluster's random starts, 5 runs (142 to 144 atoms): 3 to 4 s each on 4 vCPUs (AMD EPYC).", "r²SCAN+rVV10 points that relax a cluster (first steps chosen on PET-OMat-S v1.0.0, corrected to them), in the DFT code (142 atoms): 384 s on 8 vCPUs (Intel Xeon).", "r²SCAN+rVV10 points that relax a cluster (first steps chosen on PET-MAD-S v1.6.0, corrected to them), in the DFT code (142 atoms): 109 s on 8 vCPUs (AMD EPYC 9755).", "r²SCAN+rVV10 points that relax a cluster, with the search for lower states (first steps chosen on PET-MAD-S v1.6.0, corrected to them), in the DFT code (142 atoms): 543 s on 16 vCPUs (Intel Xeon).", "PBEsol relaxation of a clean slab, 2 runs (141 atoms): 36 to 165 s each on 16 vCPUs (Intel Xeon, Intel Xeon 6975P-C).", "rev-vdW-DF2 relaxation of a clean slab, 2 runs (141 atoms): 58 to 179 s each on 16 vCPUs (Intel Xeon, Intel Xeon 6975P-C).", "r²SCAN+rVV10 single point of a clean slab, with the search for lower states, in the DFT code (141 atoms): 182 s on 16 vCPUs (Intel Xeon).", "r²SCAN+rVV10 states of a free atom in the DFT code (1 atoms): 242 s on 8 vCPUs (AMD EPYC).", "r²SCAN+rVV10 relaxation of a bulk metal in the DFT code (1 atoms): 12 s on 8 vCPUs (AMD EPYC).", "r²SCAN+rVV10 single point of a clean slab, for its band edges, in the DFT code (141 atoms): 15 s on 32 vCPUs (AMD EPYC).", "PBEsol single point of a clean slab, with the search for lower states, in the DFT code (141 atoms): 140 s on 16 vCPUs (AMD EPYC 9755).", "PBEsol states of a free atom in the DFT code (1 atoms): 33 s on 8 vCPUs (AMD EPYC).", "PBEsol relaxation of a bulk metal in the DFT code (1 atoms): 8 s on 8 vCPUs (AMD EPYC).", "rev-vdW-DF2 single point of a clean slab, with the search for lower states, in the DFT code (141 atoms): 79 s on 16 vCPUs (AMD EPYC).", "rev-vdW-DF2 states of a free atom in the DFT code (1 atoms): 81 s on 8 vCPUs (AMD EPYC).", "rev-vdW-DF2 relaxation of a bulk metal in the DFT code (1 atoms): 10 s on 8 vCPUs (AMD EPYC).", "HSE06+D3(BJ) single point of a clean slab, with the search for lower states, in the DFT code (141 atoms): 1,801 s on 32 vCPUs (AMD EPYC 9755).", "HSE06+D3(BJ) states of a free atom in the DFT code (1 atoms): 86 s on 8 vCPUs (AMD EPYC).", "HSE06+D3(BJ) single point of a clean slab, for its band edges, in the DFT code (141 atoms): 171 s on 32 vCPUs (AMD EPYC 9755)."]}